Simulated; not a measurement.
{"material": "Pbam Bi₂Al₄O₉(010) on F-43m AlP(110)", "family": "junctions of semiconductors and insulators", "design": {"substrate": "AlP", "film": "Bi2Al4O9", "fit": 1}, "method": "One abrupt interface between two stoichiometric slabs in vacuum, at 0 K, with the film strained to the substrate. Indices are on the axes of each space group's standard setting. Each crystal was relaxed beforehand in r²SCAN+rVV10 in VASP. The learned potential PET-MAD ranked its faces and endings, and with D3 chose the arrangement, and but for magnetic metals and some other magnets set the film's thinning and inner displacements and each slab's far face, which DFT holds as they are. r²SCAN+rVV10 in our DFT code (PAW, 480 eV, dipole correction) relaxed up to 6 Å on each side of the interface, and the same atoms of each slab alone, for up to three pairs of endings. The values are those of the pair with the highest work of separation less the cost of its two cuts, which is the potential's less what the bare slabs gain in DFT. Band edges are those of the unstrained bulk crystals in HSE06, plus any spin–orbit shift from r²SCAN in VASP, lined up by the atoms' potentials in each slab's middle, and followed to the interface along any field there.", "check_against_measurements": {"summary": "The valence offsets were compared with published measurements on 103 pairs, whatever face was measured, and the conduction offsets on 40, many of them derived from measured gaps. They were 0.91 and 0.93 eV off (root mean square). Half of the valence offsets were within 0.38 eV, but 19 missed by over 1 eV, and the worst by 3.9 eV. Sorted afterwards, those with a face that is said to be made neutral by a partly filled plane, or with a warning of a field, did no better than predicting no change, and those with a gap of over 6 eV were about 1.2 eV off. The work and the dipole are unchecked. About a fifth of the library was added after this comparison: most of its magnets, ordered alloys and semimetals, every crystal of over 24 atoms, and those with Pr, Nd or a noble gas.", "properties": {"valence offset": {"bar": "missed, with a mean error in a change of 0.92 eV, against a bar of 0.35 and 1.76 for predicting no change", "least_change_taken_as_resolved": "0.95 eV"}, "conduction offset": {"bar": "missed, with a mean error in a change of 0.70 eV, against a bar of 0.35 and 1.42 for predicting no change", "least_change_taken_as_resolved": "0.95 eV"}}}, "known_limit": "Our DFT code often warns that a k-mesh, which is shifted off Γ, lacks the crystal's symmetry. For 107 bulk crystals with that warning, the HSE06 gaps were within 0.1 eV of VASP's. Its effect on the slabs is untested.", "warnings": ["Only those faces of Bi₂Al₄O₉ that have small cells were tried, so it may have one of lower energy.", "Nothing tests how far the two crystals would react in time, or whether this interface could be grown. Other faces, endings or oxygen contents can give very different values."], "substrate": {"formula": "AlP", "space_group": "F-43m", "lattice_lengths_A": [5.464, 5.464, 5.464], "face": "(110)", "cells_in_the_ending": 1, "outer_planes_before_relaxing": "AlP, AlP at 1.9 Å", "on_the_relaxed_bare_face": "each element's outermost atom lies at a depth of 0.0 Å for P and 0.6 Å for Al", "hse06_gap_eV": 2.27, "r2scan_rvv10_gap_without_spin_orbit_coupling_eV": 1.86, "spin_orbit_coupling_included": false, "bare_ionisation_energy_eV": 6.28, "bare_electron_affinity_eV": 4.02}, "film": {"formula": "Bi2Al4O9", "space_group": "Pbam", "lattice_lengths_A": [7.695, 8.102, 5.677], "face": "(010)", "cells_in_the_ending": 1, "outer_planes_before_relaxing": "Bi, O₂ at 0.3 Å, Al at 1.4 Å, O₂ at 2.1 Å", "on_the_relaxed_bare_face": "each element's outermost atom lies at a depth of 0.0 Å for Bi, 0.2 Å for O and 1.6 Å for Al", "note": "The lattice lengths are the unstrained crystal's, and the bare levels the strained film's.", "hse06_gap_eV": 3.86, "r2scan_rvv10_gap_without_spin_orbit_coupling_eV": 3.17, "spin_orbit_coupling_included": true, "bare_ionisation_energy_eV": 6.42, "bare_electron_affinity_eV": 2.57}, "fit": "1 cell of Bi₂Al₄O₉(010) on 2 of AlP(110), with [001] along [001], in 42.2 Å² and 115 atoms; the film is strained by +0.4% and −3.8% in the plane and +1.1% along its normal", "values": {"valence_offset_eV": -1.41, "conduction_offset_eV": 0.19, "work_of_separation_J_per_m2": 0.79, "shortest_distance_across_A": 1.77, "interface_dipole_eV": -1.27, "alignment": "straddling (type I), with the lower conduction edge in AlP and the higher valence edge in AlP"}, "standard_errors": {}, "definitions": {"valence_offset_eV": "The film's valence edge less the substrate's.", "conduction_offset_eV": "The film's conduction edge less the substrate's.", "work_of_separation_J_per_m2": "The energy to part the interface into two relaxed slabs, with the film still strained.", "shortest_distance_across_A": "The shortest distance between an atom of the substrate and one of the film.", "interface_dipole_eV": "How far joining raises the film's levels against the substrate's, from where a common vacuum level puts them."}, "search": ["the learned potential PET-MAD, with D3's dispersion, relaxed 32 placings, and has a work of separation of 0.76 J/m² for this one", "AlP ends, before relaxing and in one cell of its face, in AlP, AlP at 1.9 Å", "Bi₂Al₄O₉ ends, before relaxing and in one cell of its face, in Bi, O₂ at 0.3 Å, Al at 1.4 Å, O₂ at 2.1 Å"], "other_endings": [], "bonding": "shortest distance across 1.77 Å (O–Al, the film's atom first); contacts within 1.17 times their covalent radii and 0.7 Å of both atoms' shortest: O–Al 2.4 per nm² at 1.77 Å, Bi–P 2.4 per nm² at 2.74 Å", "structure": {"cell_A": [[0.0, 5.464, 0.0], [-7.727, 0.0, 0.0], [0.0, 0.0, 56.0]], "symbols": "Al P Al P Al P Al P Al P Al P Al P Al P Al P Al P Al P Al P Al P Al P Al P Al P Al P Al P Al P Al P Bi O O Al O O Al Al O O O Al Bi O O O O Bi Al O O Al Al O O O Al Bi O O O O Bi Al O O Al Al O O O Al Bi O O O O Bi Al O O Al Al O O O Al Bi O O O O Bi Al O O Al Al O O O Al O O Bi", "substrate_atoms": 40, "positions_from_the_learned_potential_A": [[-1.94, 2.33, 8.22], [-3.87, 1.22, 7.61], [-3.86, 0.0, 9.64], [-1.93, 4.1, 9.73], [-1.93, 2.72, 11.67], [-3.86, 1.34, 11.63], [-3.86, 0.0, 13.58], [-1.93, 4.1, 13.58], [-1.93, 2.73, 15.51], [-3.86, 1.37, 15.51], [-3.86, 0.0, 17.44], [-1.93, 4.1, 17.44], [-1.93, 2.73, 19.37], [-3.86, 1.37, 19.37], [-3.88, 0.02, 21.35], [-1.95, 4.11, 21.25], [-1.98, 2.69, 23.13], [-3.9, 1.32, 23.36], [-3.98, 5.27, 25.31], [-1.94, 4.17, 24.92], [-5.8, 2.33, 8.22], [-0.0, 1.22, 7.61], [-0.0, 0.0, 9.64], [-5.8, 4.1, 9.73], [-5.79, 2.72, 11.67], [-7.73, 1.34, 11.63], [0.0, 0.0, 13.58], [-5.8, 4.1, 13.58], [-5.8, 2.73, 15.51], [0.0, 1.37, 15.51], [0.0, 0.0, 17.44], [-5.8, 4.1, 17.44], [-5.8, 2.73, 19.37], [0.0, 1.37, 19.37], [-7.71, 5.45, 21.27], [-5.78, 4.08, 21.32], [-5.76, 2.78, 23.32], [-7.7, 1.42, 23.17], [-7.6, 5.11, 24.65], [-5.86, 3.89, 25.4], [-6.11, 2.17, 48.39], [-5.23, 3.96, 48.19], [-4.85, 1.17, 47.14], [-5.41, 5.01, 46.82], [-7.19, 5.07, 46.52], [-7.36, 2.35, 46.65], [-0.38, 0.94, 45.66], [-0.38, 3.71, 45.66], [-4.57, 4.53, 45.36], [-1.49, 2.32, 45.17], [-1.59, 5.04, 45.31], [-3.13, 4.93, 44.46], [-5.31, 2.37, 44.44], [-7.1, 3.66, 44.11], [-7.13, 0.93, 44.1], [-3.24, 0.88, 43.39], [-3.18, 3.6, 43.31], [-1.57, 2.22, 43.03], [-6.88, 5.03, 42.99], [-5.26, 5.0, 42.37], [-5.29, 2.27, 42.24], [-4.18, 3.68, 41.68], [-4.18, 0.86, 41.68], [-0.31, 4.99, 41.68], [-3.06, 2.27, 41.11], [-3.1, 5.0, 40.97], [-1.47, 5.0, 40.37], [-6.76, 2.26, 40.32], [-5.15, 3.63, 39.99], [-5.15, 0.91, 39.99], [-1.29, 0.91, 39.27], [-1.28, 3.63, 39.26], [-2.9, 2.27, 38.94], [-5.33, 5.0, 38.89], [-6.97, 5.0, 38.29], [-6.92, 2.27, 38.15], [-0.32, 0.86, 37.58], [-0.31, 3.68, 37.58], [-4.18, 5.0, 37.58], [-1.43, 2.27, 37.02], [-1.39, 5.0, 36.88], [-3.02, 5.0, 36.27], [-5.45, 2.27, 36.22], [-7.07, 3.62, 35.89], [-7.07, 0.9, 35.9], [-3.2, 0.9, 35.17], [-3.2, 3.62, 35.18], [-1.59, 2.27, 34.84], [-6.89, 5.0, 34.79], [-5.25, 5.0, 34.19], [-5.29, 2.27, 34.05], [-4.18, 3.68, 33.49], [-4.18, 0.86, 33.49], [-0.31, 4.99, 33.49], [-3.07, 2.26, 32.88], [-3.1, 5.0, 32.8], [-1.48, 4.97, 32.18], [-6.77, 2.31, 32.15], [-5.13, 3.65, 31.78], [-5.17, 0.92, 31.84], [-1.27, 0.88, 31.07], [-1.28, 3.63, 31.04], [-3.04, 2.17, 30.72], [-5.25, 5.05, 30.69], [-6.8, 4.98, 29.85], [-6.86, 2.25, 30.02], [-0.26, 0.86, 29.53], [-0.27, 3.64, 29.51], [-3.83, 5.3, 29.74], [-0.98, 2.23, 28.58], [-1.23, 5.0, 28.6], [-3.01, 4.84, 28.28], [-3.58, 0.42, 26.92], [-3.36, 3.21, 27.82], [-2.03, 2.1, 26.74]], "relaxed_positions_A": [[-1.94, 2.33, 8.22], [-3.87, 1.22, 7.61], [-3.86, 0.0, 9.64], [-1.93, 4.1, 9.73], [-1.93, 2.72, 11.67], [-3.86, 1.34, 11.63], [-3.86, 0.0, 13.58], [-1.93, 4.1, 13.58], [-1.93, 2.73, 15.51], [-3.86, 1.37, 15.51], [-3.86, 0.0, 17.44], [-1.93, 4.1, 17.44], [-1.93, 2.73, 19.37], [-3.86, 1.37, 19.37], [-3.89, 0.03, 21.35], [-1.96, 4.11, 21.27], [-1.99, 2.69, 23.14], [-3.91, 1.32, 23.38], [-3.99, 5.28, 25.32], [-1.95, 4.17, 24.93], [-5.8, 2.33, 8.22], [-0.0, 1.22, 7.61], [-0.0, 0.0, 9.64], [-5.8, 4.1, 9.73], [-5.79, 2.72, 11.67], [-7.73, 1.34, 11.63], [0.0, 0.0, 13.58], [-5.8, 4.1, 13.58], [-5.8, 2.73, 15.51], [0.0, 1.37, 15.51], [0.0, 0.0, 17.44], [-5.8, 4.1, 17.44], [-5.8, 2.73, 19.37], [0.0, 1.37, 19.37], [-7.72, 5.45, 21.28], [-5.79, 4.08, 21.33], [-5.77, 2.79, 23.34], [-7.71, 1.42, 23.19], [-7.62, 5.13, 24.69], [-5.87, 3.89, 25.43], [-6.1, 2.17, 48.4], [-5.21, 3.96, 48.2], [-4.84, 1.17, 47.15], [-5.39, 5.01, 46.83], [-7.17, 5.07, 46.53], [-7.35, 2.35, 46.66], [-0.36, 0.94, 45.66], [-0.36, 3.71, 45.67], [-4.55, 4.53, 45.37], [-1.47, 2.32, 45.18], [-1.57, 5.04, 45.32], [-3.11, 4.93, 44.47], [-5.29, 2.37, 44.44], [-7.08, 3.65, 44.12], [-7.11, 0.93, 44.11], [-3.22, 0.88, 43.4], [-3.16, 3.6, 43.32], [-1.56, 2.22, 43.04], [-6.87, 5.03, 43.0], [-5.24, 5.0, 42.38], [-5.28, 2.27, 42.25], [-4.16, 3.68, 41.69], [-4.16, 0.86, 41.69], [-0.3, 4.99, 41.69], [-3.04, 2.27, 41.12], [-3.09, 5.0, 40.98], [-1.45, 5.0, 40.38], [-6.75, 2.26, 40.33], [-5.13, 3.63, 40.0], [-5.13, 0.91, 40.0], [-1.27, 0.91, 39.28], [-1.27, 3.63, 39.27], [-2.88, 2.27, 38.95], [-5.31, 5.0, 38.9], [-6.95, 5.0, 38.29], [-6.91, 2.27, 38.16], [-0.3, 0.86, 37.59], [-0.29, 3.68, 37.59], [-4.16, 5.0, 37.59], [-1.41, 2.27, 37.02], [-1.37, 5.0, 36.89], [-3.01, 5.0, 36.28], [-5.44, 2.27, 36.23], [-7.05, 3.62, 35.9], [-7.05, 0.9, 35.9], [-3.19, 0.9, 35.18], [-3.19, 3.62, 35.19], [-1.57, 2.27, 34.85], [-6.87, 5.0, 34.8], [-5.23, 5.0, 34.2], [-5.28, 2.27, 34.06], [-4.16, 3.68, 33.5], [-4.16, 0.86, 33.5], [-0.3, 4.99, 33.49], [-3.05, 2.26, 32.89], [-3.08, 5.0, 32.81], [-1.46, 4.97, 32.18], [-6.75, 2.31, 32.14], [-5.11, 3.65, 31.79], [-5.15, 0.92, 31.85], [-1.24, 0.89, 31.08], [-1.25, 3.62, 31.06], [-3.0, 2.17, 30.72], [-5.22, 5.04, 30.7], [-6.78, 4.98, 29.87], [-6.83, 2.25, 30.02], [-0.24, 0.86, 29.53], [-0.25, 3.64, 29.51], [-3.79, 5.3, 29.75], [-1.0, 2.23, 28.63], [-1.2, 4.99, 28.61], [-2.99, 4.84, 28.27], [-3.56, 0.43, 26.93], [-3.35, 3.19, 27.84], [-2.0, 2.11, 26.73]], "largest_force_eV_per_A": 0.068}, "run_times": ["structure search with the learned potential PET-MAD and D3 (115 atoms): 347 s on 16 vCPUs (AMD EPYC).", "r²SCAN+rVV10 potentials and edges of a bulk crystal in our DFT code, 2 runs (2 to 30 atoms): 7 to 12 s each on 16 vCPUs (AMD EPYC).", "HSE06 band edges of a bulk crystal in our DFT code (2 atoms): 4 s on 16 vCPUs (AMD EPYC).", "HSE06 band edges of a bulk crystal in our DFT code (30 atoms): 16 s on 60 vCPUs (AMD EPYC).", "r²SCAN+rVV10 relaxation of a slab in our DFT code, 3 runs (40 to 115 atoms): 40 to 241 s each on 16 vCPUs (Intel Xeon).", "r²SCAN+rVV10 single point of a slab in our DFT code, 3 runs (40 to 115 atoms): 26 to 104 s each on 16 vCPUs (AMD EPYC, Intel Xeon)."]}